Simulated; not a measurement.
{"formula": "ScPuS3", "space_group": "Pnma", "property": "magnetic ordering temperature, exchange couplings and magnons", "method": {"name": "r²SCAN fit to collinear orders' energies, with a classical Monte Carlo", "program": "The DFT code and UppASD 6.0.2", "known_error": "Our tests had too few crystals with such spins to give its error."}, "notes": ["These values belong to the calculated collinear order, which may well not be the real one, and another order would have others.", "The couplings are from the energies of collinear orders, with the relaxed crystal held. 20 runs were made, in cells of up to 40 atoms. The k-meshes have 24 to 54 points.", "The Curie–Weiss temperature is much rougher than an ordering temperature, and can have the wrong sign where couplings compete.", "With the same couplings, quantum spins S would have mean-field and Curie–Weiss temperatures (S + 1)/S times as large as these classical ones.", "The remaining notes are on the crystal's structure and ground state.", "A partly filled 5f shell has several states in r²SCAN, and a calculation can end in one that is up to 0.1 eV per atom above the lowest, with another gap and another ranking of the magnetic orders.", "r²SCAN puts the filled 5f levels of plutonium too high and the empty ones too low, so the real gap may be much wider than r²SCAN's.", "With spin–orbit coupling a gap in r²SCAN is usually too narrow, so it needn't be nearer the real one than the gap without.", "r²SCAN can choose the wrong magnetic order, or give one to a crystal that really has none."], "caution": "Some of these results are doubtful; see the notes after them.", "structure": {"cell": {"a": 7.137, "b": 9.53, "c": 6.456}, "sites": [["Sc", "4a", 0, 0, 0], ["Pu", "4c", 0.099, 0.25, 0.4618], ["S", "4c", 0.4577, 0.25, 0.6337], ["S", "8d", 0.1875, 0.5656, 0.6784]], "relaxed_in": "r²SCAN", "starting_structure": "a guess, made by putting other elements into another crystal's structure, and relaxing or resizing it with learned potentials"}, "values": {"curie_temperature_K": null}, "ground_state": {"method": "r²SCAN", "program": "dft", "energy_above_hull_meV_per_atom": 11, "magnetic_order": "ferromagnetic", "kind_of_order_is_decided_in_this_method": false}, "notes_on_the_results": {"notes": ["The fit is too poor for any of the figures below to be given as a value. Such a misfit comes from couplings of more than two spins, from orbitals that are filled differently in different orders, or from longer couplings than could be fitted.", "They are fitted to E = −Σ J e·e over pairs of unit vectors, so a positive J favours parallel spins. There are 7 couplings, out to 7.5 Å, which take in those of longer bonds. Of the couplings, 5 are too small to tell from none, and taken as none. The fit misses the energies by 3.3 meV per spin, where those energies span 20 meV per spin. The spins are Pu 5.0 μB, by the orders' net moments. Spin–orbit coupling is left out, and the functional describes the f moments of Pu badly, so what follows may be far from the truth.", "The chief couplings in meV, each with the first atom's number of such neighbours: Pu–Pu +2.63 (2 at 4.99 Å), +4.94 (2 at 5.16 Å).", "All of one atom's couplings add up to: Pu +15.1 meV.", "In the model this order is stable against every small turn, so no spiral, canting or other order lies lower.", "In a classical Monte Carlo (UppASD) it orders at 35 K, against 59 K in mean field. The Curie–Weiss temperature is +59 K for these classical spins.", "Magnons, by UppASD's linear spin-wave theory without anisotropy: their band is 12 meV wide, and the stiffness D of ħω = Dq² is 16 meV Å², the geometric mean of three principal values that run from 7.2 to 25. That is an exchange stiffness A of 0.30 pJ/m.", "The remaining notes are on the crystal's structure and ground state.", "The ground state's moments on plutonium are the spins alone, without the orbital moments that spin–orbit coupling brings. The real moments on plutonium, and their order, may be quite different, or they may vanish.", "The magnetic order is undecided, since the lowest states are too close to rank with confidence.", "The gap depends on the order: in r²SCAN and on the same k-points, another state, with opposed spins and no net moment, has a gap that is 0.15 eV wider."]}, "run_times": {"this_property": ["r²SCAN single point, 20 runs (spin-polarised): from 62 s (20 atoms, 54 k-points) to 22 min (40 atoms, 24 k-points) on 16 vCPUs (Intel Xeon), summing to 2.5 h.", "UppASD, classical Heisenberg Monte Carlo temperature scan with the model's ground state and spin waves (4 spins and 8 couplings per cell, supercells of some thousands of spins): 18 s on 16 vCPUs (AMD EPYC).", "Together these used 40 vCPU-hours."]}}